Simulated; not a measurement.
{"material": "amorphous As₃₉Ge₇Si₆S₄₈", "family": "chalcogenide glasses", "design": {"Ge": 7, "As": 39, "Sb": 0, "Si": 6, "Ga": 0, "chalcogens": {"S": 100}}, "nominal_atomic_percent": {"As": 39, "Ge": 7, "Si": 6, "S": 48.0}, "method": "One small cell of this glass, which a learned potential quenched from the melt. r²SCAN-D3 in the DFT code relaxed the atoms without spin, in a cell whose volume the potential had set, and HSE06 was run on the result. A gap lies between a cell's highest filled and lowest empty levels at Γ. The gap without tail states leaves about four orbitals per hundred atoms out of each band. The formation energy is from the elements' crystals, with no correction. The quench is many orders of magnitude faster than any real melt's, and the glass has no hydrogen or pores, so a deposited film may be denser or lighter. This composition may crystallise or unmix when it is really melted. In tests r²SCAN-D3 lowered the potential's resting cells by 20 to 75 meV/atom, so the potential's structures are approximate.", "check_against_measurements": "None of these values has been checked against measurements.", "atoms_in_the_cell": {"As": 32, "Ge": 6, "S": 40, "Si": 5}, "shows_crystalline_order": false, "formation_energy_ev_per_atom": -0.158, "r2scan_gap_ev": 1.364, "r2scan_gap_without_tail_states_ev": 1.904, "hse06_gap_ev": 1.813, "hse06_gap_without_tail_states_ev": 2.433, "relaxation": {"converged": true, "steps": 42, "energy_change_ev": -2.967, "largest_force_left_ev_per_angstrom": 0.046}, "structure_from_the_learned_potential": {"cubic_cell_side_angstrom": 13.276, "positions_angstrom": {"As": [[12.234, 0.243, 4.666], [4.256, 1.59, 10.527], [11.171, 1.086, 11.009], [9.402, 7.404, 12.913], [4.921, 8.207, 9.389], [6.104, 11.815, 9.765], [8.892, 1.059, 5.548], [13.166, 13.123, 10.083], [3.362, 5.315, 3.982], [2.611, 1.751, 3.652], [1.982, 2.469, 9.858], [10.838, 11.438, 5.111], [9.848, 5.871, 7.003], [4.592, 6.421, 11.101], [7.143, 7.46, 8.457], [11.626, 5.525, 3.947], [8.819, 7.599, 2.697], [2.115, 3.914, 11.873], [11.241, 7.961, 3.118], [0.349, 9.682, 7.391], [3.752, 3.228, 5.288], [6.32, 9.57, 10.931], [5.687, 5.434, 3.183], [11.387, 11.387, 9.559], [3.815, 12.35, 10.644], [6.406, 0.732, 5.639], [8.597, 0.215, 3.192], [4.037, 8.567, 2.646], [4.777, 1.534, 2.379], [5.931, 2.858, 4.148], [12.046, 7.783, 0.782], [2.256, 5.814, 10.314]], "Ge": [[3.801, 10.481, 6.797], [2.489, 3.779, 2.268], [0.212, 10.406, 12.23], [0.435, 4.675, 1.296], [7.428, 4.024, 12.089], [5.635, 3.885, 8.045]], "S": [[8.197, 8.812, 9.947], [7.597, 1.938, 11.033], [4.867, 8.535, 0.523], [0.814, 6.896, 1.436], [0.331, 13.061, 6.436], [10.467, 1.896, 9.026], [10.052, 12.381, 11.098], [5.697, 11.39, 7.587], [2.192, 9.381, 11.878], [0.512, 12.617, 12.185], [9.678, 11.513, 3.188], [0.387, 12.462, 3.241], [9.248, 4.758, 10.798], [6.519, 6.106, 5.168], [8.989, 5.864, 1.236], [9.989, 4.557, 5.148], [3.955, 8.272, 6.206], [11.673, 5.144, 8.17], [8.672, 9.055, 0.955], [4.267, 3.247, 0.982], [2.798, 10.409, 2.082], [12.591, 9.966, 0.938], [13.233, 4.076, 12.449], [6.582, 12.661, 3.843], [0.949, 7.529, 7.837], [2.212, 10.579, 8.349], [3.394, 11.913, 5.095], [10.985, 7.807, 6.4], [2.531, 4.328, 8.62], [7.978, 3.501, 7.781], [9.389, 12.395, 6.56], [0.826, 9.649, 5.178], [0.227, 5.53, 5.225], [7.468, 8.836, 6.671], [5.916, 9.376, 3.661], [5.107, 1.617, 8.478], [11.964, 3.87, 2.459], [4.414, 12.024, 12.817], [5.88, 4.769, 10.295], [12.133, 9.561, 10.669]], "Si": [[1.276, 11.737, 5.035], [12.621, 6.534, 6.891], [8.776, 3.025, 9.679], [5.924, 8.143, 5.406], [3.52, 10.144, 0.098]]}}, "structure_relaxed_by_dft": {"cubic_cell_side_angstrom": 13.276, "positions_angstrom": {"As": [[12.279, 0.259, 4.78], [4.5, 1.501, 10.451], [11.124, 0.859, 11.028], [9.876, 7.833, 12.077], [4.965, 7.913, 9.534], [6.221, 11.628, 9.699], [9.0, 1.159, 5.22], [13.261, 13.018, 10.261], [3.43, 5.695, 3.316], [1.616, 2.851, 4.871], [2.136, 2.389, 10.238], [10.792, 11.642, 4.178], [10.013, 5.535, 6.934], [4.816, 6.199, 11.358], [7.171, 7.076, 8.681], [11.26, 5.647, 3.687], [8.302, 7.769, 1.577], [2.25, 3.766, 12.296], [10.405, 7.899, 2.893], [0.342, 9.428, 7.592], [2.718, 4.989, 5.608], [6.303, 9.462, 10.962], [5.659, 4.677, 3.263], [11.555, 11.231, 9.827], [3.971, 12.292, 10.526], [6.545, 0.799, 4.866], [8.95, 1.233, 2.714], [4.256, 9.118, 2.865], [3.54, 1.499, 4.016], [5.326, 2.942, 5.005], [11.864, 7.91, 0.893], [2.429, 5.71, 10.766]], "Ge": [[3.8, 10.273, 7.02], [2.004, 3.785, 2.638], [0.438, 10.417, 12.547], [0.029, 4.564, 1.293], [7.753, 3.465, 12.119], [5.682, 3.958, 8.159]], "S": [[8.217, 8.687, 10.004], [7.743, 1.505, 10.824], [5.227, 8.949, 0.801], [0.47, 6.783, 1.418], [0.056, 12.759, 6.676], [10.606, 1.424, 8.891], [10.146, 12.081, 11.356], [5.755, 11.212, 7.563], [2.448, 9.417, 12.384], [0.533, 12.622, 12.438], [10.33, 12.809, 2.25], [0.652, 12.615, 3.478], [9.524, 4.254, 10.783], [6.552, 6.069, 4.888], [8.788, 6.26, 13.2], [9.617, 4.651, 4.843], [3.984, 8.123, 6.263], [11.996, 4.539, 7.579], [9.029, 9.426, 0.143], [3.264, 2.129, 1.828], [3.37, 11.145, 2.244], [12.712, 9.96, 1.239], [13.269, 3.774, 12.491], [6.848, 0.311, 2.685], [0.912, 7.303, 8.172], [2.197, 10.352, 8.565], [3.318, 11.803, 5.468], [11.219, 7.453, 6.287], [2.637, 4.261, 9.019], [8.049, 3.279, 7.703], [9.046, 12.172, 5.434], [0.732, 9.539, 5.32], [0.794, 6.045, 5.017], [7.559, 8.357, 6.816], [6.191, 9.629, 4.023], [4.89, 1.719, 8.27], [11.214, 4.155, 1.979], [4.653, 12.29, 12.693], [5.884, 4.381, 10.599], [12.583, 9.496, 10.854]], "Si": [[1.214, 11.623, 5.28], [12.92, 6.284, 6.803], [8.945, 2.65, 9.502], [5.95, 8.045, 5.437], [3.86, 10.521, 0.282]]}}, "run_times": ["a learned potential's quench at 0.5 K/ps in LAMMPS, 4 melts to a run, 4 runs (400 atoms): 5,523 to 6,563 s each on 4 vCPUs (AMD EPYC).", "a learned potential's quench of 6 small cells in LAMMPS (82 atoms): 265 s on 4 vCPUs (AMD EPYC).", "r²SCAN-D3 relaxation, 6 runs (81 to 83 atoms): 211 to 377 s each on 16 vCPUs (Intel Xeon).", "r²SCAN-D3 single point, 6 runs (81 to 83 atoms): 10 to 21 s each on 16 vCPUs (Intel Xeon).", "HSE06 single point, 6 runs (81 to 83 atoms): 28 to 64 s each on 16 vCPUs (Intel Xeon)."]}